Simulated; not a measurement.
{"series": "The (110) films of IrAl (CsCl type), with Cl on the upper face", "what_changes": "the thickness", "about": "These values are gathered from the members' own records, and the series may have further members that aren't given here. A pair of members is compared in the methods that have both. The methods disagree on it if two put it in opposite orders, each by more than any stated margin, and it's otherwise too close to tell if one is within that margin. Signs are counted likewise. A percentage is null where the mean size is within the margin. Agreement between methods doesn't show that they're right.", "quantities": [{"quantity": "the ballistic conductance per area along [001], in 1/(fΩ m²)", "methods_and_checks": ["Plane-wave DFT in VASP, for perfect, free-standing cuts through the crystal, relaxed in r²SCAN, and scaled to each other method's lattice. The cover has one atom in each repeat of the bare film, or 7.9 per nm². It's perfectly ordered, so it changes the bands but scatters nothing. Its atoms lie 3.0 Å apart, in rows that are 4.2 Å apart and run at 0° to [001] and 90° to [1-10]. PBEsol+SOC has spin–orbit coupling. Sizes are nominal. The ballistic conductance counts the open channels at 300 K, and isn't a resistivity. It hasn't been checked against measurements."], "members": [{"member": "0.64 nm, of Al3Ir3Cl", "note": "Cl atoms this close in their rows probably repel one another, so they bind more weakly than in a sparser cover, and their overlap may be much of the change in conductance.", "r²SCAN": 0.858, "PBEsol": 0.869, "RPBE": 0.838, "PBEsol+SOC": 0.844}, {"member": "1.06 nm, of Al5Ir5Cl", "note": "Cl atoms this close in their rows probably repel one another, so they bind more weakly than in a sparser cover, and their overlap may be much of the change in conductance.", "r²SCAN": 0.662, "PBEsol": 0.673, "RPBE": 0.661, "PBEsol+SOC": 0.66}], "agreement": {"margin": 0.01, "all methods": {"on_each_member's_sign": {"agree": 2, "disagree": 0}, "on_each_pair's_order": {"agree": 1, "disagree": 0}}, "PBEsol against r²SCAN": {"on_each_member's_sign": {"agree": 2, "disagree": 0}, "on_each_pair's_order": {"agree": 1, "disagree": 0}, "mean_difference": 0.011, "mean_absolute_difference_as_percent_of_the_mean_size": 1.4, "mean_absolute_difference_in_changes_between_members_as_percent_of_their_mean_size": 0.0}, "RPBE against r²SCAN": {"on_each_member's_sign": {"agree": 2, "disagree": 0}, "on_each_pair's_order": {"agree": 1, "disagree": 0}, "mean_difference": -0.0105, "mean_absolute_difference_as_percent_of_the_mean_size": 1.4, "mean_absolute_difference_in_changes_between_members_as_percent_of_their_mean_size": 9.7}, "PBEsol+SOC against r²SCAN": {"on_each_member's_sign": {"agree": 2, "disagree": 0}, "on_each_pair's_order": {"agree": 1, "disagree": 0}, "mean_difference": -0.008, "mean_absolute_difference_as_percent_of_the_mean_size": 1.1, "mean_absolute_difference_in_changes_between_members_as_percent_of_their_mean_size": 6.1}}}, {"quantity": "the ballistic conductance per area along [1-10], in 1/(fΩ m²)", "methods_and_checks": ["Plane-wave DFT in VASP, for perfect, free-standing cuts through the crystal, relaxed in r²SCAN, and scaled to each other method's lattice. The cover has one atom in each repeat of the bare film, or 7.9 per nm². It's perfectly ordered, so it changes the bands but scatters nothing. Its atoms lie 3.0 Å apart, in rows that are 4.2 Å apart and run at 0° to [001] and 90° to [1-10]. PBEsol+SOC has spin–orbit coupling. Sizes are nominal. The ballistic conductance counts the open channels at 300 K, and isn't a resistivity. It hasn't been checked against measurements."], "members": [{"member": "0.64 nm, of Al3Ir3Cl", "note": "Cl atoms this close in their rows probably repel one another, so they bind more weakly than in a sparser cover, and their overlap may be much of the change in conductance.", "r²SCAN": 0.437, "PBEsol": 0.417, "RPBE": 0.409, "PBEsol+SOC": 0.396}, {"member": "1.06 nm, of Al5Ir5Cl", "note": "Cl atoms this close in their rows probably repel one another, so they bind more weakly than in a sparser cover, and their overlap may be much of the change in conductance.", "r²SCAN": 0.351, "PBEsol": 0.35, "RPBE": 0.343, "PBEsol+SOC": 0.348}], "agreement": {"margin": 0.009, "all methods": {"on_each_member's_sign": {"agree": 2, "disagree": 0}, "on_each_pair's_order": {"agree": 1, "disagree": 0}}, "PBEsol against r²SCAN": {"on_each_member's_sign": {"agree": 2, "disagree": 0}, "on_each_pair's_order": {"agree": 1, "disagree": 0}, "mean_difference": -0.0105, "mean_absolute_difference_as_percent_of_the_mean_size": 2.7, "mean_absolute_difference_in_changes_between_members_as_percent_of_their_mean_size": 22.1}, "RPBE against r²SCAN": {"on_each_member's_sign": {"agree": 2, "disagree": 0}, "on_each_pair's_order": {"agree": 1, "disagree": 0}, "mean_difference": -0.018, "mean_absolute_difference_as_percent_of_the_mean_size": 4.6, "mean_absolute_difference_in_changes_between_members_as_percent_of_their_mean_size": 23.3}, "PBEsol+SOC against r²SCAN": {"on_each_member's_sign": {"agree": 2, "disagree": 0}, "on_each_pair's_order": {"agree": 1, "disagree": 0}, "mean_difference": -0.022, "mean_absolute_difference_as_percent_of_the_mean_size": 5.6, "mean_absolute_difference_in_changes_between_members_as_percent_of_their_mean_size": 44.2}}}, {"quantity": "the adsorption energy over half a molecule, in eV", "methods_and_checks": ["Plane-wave DFT in VASP, for perfect, free-standing cuts through the crystal, relaxed in r²SCAN, and scaled to each other method's lattice. The cover has one atom in each repeat of the bare film, or 7.9 per nm². It's perfectly ordered, so it changes the bands but scatters nothing. Its atoms lie 3.0 Å apart, in rows that are 4.2 Å apart and run at 0° to [001] and 90° to [1-10]. PBEsol+SOC has spin–orbit coupling. Sizes are nominal. The ballistic conductance counts the open channels at 300 K, and isn't a resistivity. It hasn't been checked against measurements."], "members": [{"member": "0.64 nm, of Al3Ir3Cl", "note": "Cl atoms this close in their rows probably repel one another, so they bind more weakly than in a sparser cover, and their overlap may be much of the change in conductance.", "r²SCAN": -1.77, "PBEsol": -1.78, "RPBE": -1.36}, {"member": "1.06 nm, of Al5Ir5Cl", "note": "Cl atoms this close in their rows probably repel one another, so they bind more weakly than in a sparser cover, and their overlap may be much of the change in conductance.", "r²SCAN": -1.76, "PBEsol": -1.76, "RPBE": -1.35}], "agreement": {"margin": 0.03, "all methods": {"on_each_member's_sign": {"agree": 2, "disagree": 0}, "on_each_pair's_order": {"agree": 0, "disagree": 0, "too_close_to_tell": 1}}, "PBEsol against r²SCAN": {"on_each_member's_sign": {"agree": 2, "disagree": 0}, "on_each_pair's_order": {"agree": 0, "disagree": 0, "too_close_to_tell": 1}, "mean_difference": -0.005, "mean_absolute_difference_as_percent_of_the_mean_size": 0.3, "mean_absolute_difference_in_changes_between_members_as_percent_of_their_mean_size": null}, "RPBE against r²SCAN": {"on_each_member's_sign": {"agree": 2, "disagree": 0}, "on_each_pair's_order": {"agree": 0, "disagree": 0, "too_close_to_tell": 1}, "mean_difference": 0.41, "mean_absolute_difference_as_percent_of_the_mean_size": 23.2, "mean_absolute_difference_in_changes_between_members_as_percent_of_their_mean_size": null}}}]}